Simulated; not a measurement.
{"formula": "SrSc4Ni5", "space_group": "P4/mmm", "property": "orbital make-up of the electronic states", "method": {"name": "r²SCAN, with Löwdin's projections of the states", "program": "our DFT code", "known_error": "In our tests on 61 crystals, our DFT code and VASP agreed within 0.05 eV on a centre and 1 point on a share nine times in ten, but another choice of orbitals often changes a share by 10 to 60% of itself, and typically moves a centre by 0.1 eV, or by 0.3 for an early metal's d and 0.7 for a metal's p."}, "notes": ["Our DFT code projects the states on free atoms' orbitals, made orthogonal by Löwdin's method, and our own script averages over energy, so counts and shares are approximate.", "A shell's centre is the mean energy of the middle 80% of its filled states, over all its element's atoms, and its marks are the means around their 10% and 90% points. Its count includes its share of the bonds, so a formally empty shell has one too.", "Energies are from the Fermi level, and states are counted down to −12 eV, or −17 for Sc 3d. A shell may have gaps between its marks, so its centre is a mean and needn't be a level. Weight in a distant band can pull a mark far out, and the centre too.", "Densities of states are of both spins, and are converged to about 5%, except beside narrow peaks and in dips. Those at the Fermi level are averaged over about 0.1 eV, so beside a steep edge they take in its tail.", "The rest of the states lies in shells that aren't named, such as most elements' outer s, or in no orbital, as between the atoms. Most metals' empty p shells aren't projected on, so their neighbours' counts and shares take in part of that weight.", "The empty d shell of Sr is projected on for the shares, and not for the counts.", "The d shells of Sr and Sc are wide enough to take in part of the neighbours' states, so their weight in the filled states and at the Fermi level can be too high."], "structure": {"cell": {"a": 3.213, "c": 16.36}, "sites": [["Sr", "1a", 0, 0, 0], ["Sc", "2g", 0, 0, 0.2164], ["Sc", "2g", 0, 0, 0.406], ["Ni", "1d", 0.5, 0.5, 0.5], ["Ni", "2h", 0.5, 0.5, 0.138], ["Ni", "2h", 0.5, 0.5, 0.315]], "relaxed_in": "r²SCAN", "starting_structure": "a guess, made by putting other elements into a known structure and scaling its cell"}, "values": {"filled_shells": {"Sc 3d": {"electrons_per_atom": 2.0, "centre_eV": -2.11, "lower_mark_eV": -3.6, "upper_mark_eV": -0.4}, "Ni 3d": {"electrons_per_atom": 8.9, "centre_eV": -1.9, "lower_mark_eV": -2.7, "upper_mark_eV": -1.1}}, "states_at_the_fermi_level_per_eV_per_atom": 0.59, "mean_states_per_eV_per_atom_in_ranges_from_the_fermi_level": {"−1.5 to 0 eV": 1.04, "−0.3 to 0 eV": 0.64, "0 to 0.3 eV": 0.57, "0 to 1.5 eV": 0.82}, "shares_at_the_fermi_level_percent": {"Sc 3d": 35, "Ni 3d": 29, "Sr 4d": 11, "the rest": 25}, "states_at_the_fermi_level_per_eV_per_atom_of_its_element": {"Sr 4d": 0.64, "Sc 3d": 0.52, "Ni 3d": 0.34}}, "ground_state": {"method": "r²SCAN", "program": "our DFT code", "energy_above_hull_meV_per_atom": 108, "magnetic_order": "none"}, "notes_on_the_results": {"notes": ["Within 1.5 eV of the Fermi level the density of states, per eV and atom and averaged over about 0.1 eV, is highest (3.28) at the lower end of that range. Within 1.5 eV of the Fermi level it is lowest (0.57) at +0.10 eV."]}, "run_times": {"this_property": ["Our DFT code, r²SCAN single point with density of states, 2 runs (10 atoms, 363 k-points, 1,600-point k-mesh for the density of states): 21 to 43 s each on 16 vCPUs (Intel Xeon).", "Of these, the runs added for the analysis of the shells (methods run: r²SCAN) used 11 vCPU-minutes.", "Of these, the runs added for the analysis of the Fermi level (methods run: r²SCAN) used 5.6 vCPU-minutes.", "A calculation may also rest on runs that weren't added for it."]}}